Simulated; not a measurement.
{"formula": "Li3RaSb2", "space_group": "C2/m", "property": "Bader charges", "method": {"name": "r²SCAN+rVV10, with Bader's analysis of the density", "program": "our DFT code", "known_error": "In our tests on over 100 crystals, our DFT code's and VASP's mean charges of an element differed by 0.01 e in the median, and by about 0.3 e at most, in perchlorates, where our DFT code's match a calculation with all the electrons."}, "notes": ["Sites are numbered by element in the order of the structure's list, and are given only where an element's atoms differ by 0.05 e or more.", "A Bader charge is not an oxidation state: in a salt it's usually smaller, and in an alloy it also counts how the atoms share the space.", "Our own script averages the atoms' charges, and gives any maximum of the density on a bond between two like atoms of a non-metal or metalloid to those atoms.", "The values leave out spin–orbit coupling.", "The remaining notes are on the crystal's structure and ground state.", "Nearly all the compounds of Ra from which the hull is built are copies of like elements' compounds, so a missing competing phase is likelier than usual."], "caution": "The crystal's structure or ground state is in some doubt; see the notes after the results.", "values": {"mean_charges_e": {"Li": 0.86, "Ra": 1.31, "Sb": -1.95}, "charges_of_unlike_sites_e": {"Sb1": -2.31, "Sb2": -1.58}, "mean_basin_volumes_Å3": {"Li": 4.2, "Ra": 34.6, "Sb": 56.3}}, "structure": {"cell": {"a": 17.16, "b": 4.826, "c": 8.455, "beta": 114.11}, "sites": [["Li", "4i", 0.0242, 0, 0.3513], ["Li", "4i", 0.3143, 0, 0.5448], ["Li", "4i", 0.3968, 0, 0.3148], ["Ra", "4i", 0.1519, 0, 0.0838], ["Sb", "4i", 0.1764, 0, 0.6586], ["Sb", "4i", 0.4798, 0, 0.8181]], "relaxed_in": "r²SCAN+rVV10", "starting_structure": "a guess, made by putting other elements into another crystal's structure, with its cell estimated from like compounds, by learned potentials and a fit to DFT's volumes"}, "ground_state": {"method": "r²SCAN+rVV10", "program": "our DFT code", "energy_above_hull_meV_per_atom": 17, "magnetic_order": "none"}, "notes_on_the_results": {"notes": ["The remaining notes are on the crystal's structure and ground state.", "In r²SCAN+rVV10, a gap as narrow as this crystal's is often half the real one, or less."]}, "run_times": {"this_property": ["Our DFT code, r²SCAN+rVV10 single point with Bader charges (12 atoms, 135 k-points): 23 s on 16 vCPUs (Intel Xeon)."]}}